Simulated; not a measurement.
{"material": "I4mm Pb₂ZrTiO₆(110) [perovskite (100)] on R-3m Cs₂O(10-14)", "family": "junctions of semiconductors and insulators", "design": {"substrate": "Cs2O", "film": "Pb2ZrTiO6", "fit": 1}, "method": "One abrupt interface between two stoichiometric slabs in vacuum, at 0 K, with the film strained to the substrate. Indices are on the axes of each space group's standard setting. Each crystal was relaxed beforehand in r²SCAN+rVV10 in VASP. The learned potential PET-MAD ranked its faces and endings, and with D3 chose the arrangement, and but for magnetic metals and some other magnets set the film's thinning and inner displacements and each slab's far face, which DFT holds as they are. r²SCAN+rVV10 in our DFT code (PAW, 480 eV, dipole correction) relaxed up to 6 Å on each side of the interface, and the same atoms of each slab alone, for up to three pairs of endings. The values are those of the pair with the highest work of separation less the cost of its two cuts, which is the potential's less what the bare slabs gain in DFT. Band edges are those of the unstrained bulk crystals in HSE06, plus any spin–orbit shift, lined up by the atoms' potentials in each slab's middle, and followed to the interface along any field there. The spin–orbit shifts of Pb₂ZrTiO₆ are HSE06's own, on that build. They're how far the whole zone's edges move, against the mean potential, when the coupling is turned on. The spin–orbit shifts of Cs₂O are from r²SCAN in VASP.", "check_against_measurements": {"summary": "The valence offsets were compared with published measurements on 103 pairs, whatever face was measured, and the conduction offsets on 40, many of them derived from measured gaps. They were 0.91 and 0.93 eV off (root mean square). Half of the valence offsets were within 0.38 eV, but 19 missed by over 1 eV, and the worst by 3.9 eV. Sorted afterwards, those with a face that is said to be made neutral by a partly filled plane, or with a warning of a field, did no better than predicting no change, and those with a gap of over 6 eV were about 1.2 eV off. The work and the dipole are unchecked. About a fifth of the library was added after this comparison: most of its magnets, ordered alloys and semimetals, every crystal of over 24 atoms, and those with Pr, Nd or a noble gas.", "properties": {"valence offset": {"bar": "missed, with a mean error in a change of 0.92 eV, against a bar of 0.35 and 1.76 for predicting no change", "least_change_taken_as_resolved": "0.95 eV"}, "conduction offset": {"bar": "missed, with a mean error in a change of 0.70 eV, against a bar of 0.35 and 1.42 for predicting no change", "least_change_taken_as_resolved": "0.95 eV"}}}, "known_limit": "Our DFT code often warns that a k-mesh, which is shifted off Γ, lacks the crystal's symmetry. For 107 bulk crystals with that warning, the HSE06 gaps were within 0.1 eV of VASP's. Its effect on the slabs is untested.", "warnings": ["Pb₂ZrTiO₆ is a small ordered cell, which stands for a crystal whose mixed atoms are usually disordered. Its gap and band edges may differ from a random one's by a few tenths of an eV.", "Nothing tests how far the two crystals would react in time, or whether this interface could be grown. Other faces, endings or oxygen contents can give very different values."], "caution": "Some of these results are doubtful; see the notes after them.", "substrate": {"formula": "Cs2O", "space_group": "R-3m", "lattice_lengths_A": [4.155, 4.155, 19.272], "face": "(10-14)", "cells_in_the_ending": 1, "outer_planes_before_relaxing": "Cs₂O, Cs₂O at 2.9 Å", "on_the_relaxed_bare_face": "each element's outermost atom lies at a depth of 0.0 Å for Cs and 0.6 Å for O", "hse06_gap_eV": 2.27, "r2scan_rvv10_gap_without_spin_orbit_coupling_eV": 1.58, "spin_orbit_coupling_included": true, "bare_ionisation_energy_eV": 2.62, "bare_electron_affinity_eV": 0.36}, "film": {"formula": "Pb2ZrTiO6", "space_group": "I4mm", "lattice_lengths_A": [5.683, 5.683, 8.287], "face": "(110)", "cells_in_the_ending": 1, "outer_planes_before_relaxing": "ZrTiO₄, Pb₂O₂ at 2.0 Å", "on_the_relaxed_bare_face": "each element's outermost atom lies at a depth of 0.0 Å for O, 0.2 Å for Zr, 0.3 Å for Ti and 1.6 Å for Pb", "note": "The lattice lengths are the unstrained crystal's, and the bare levels the strained film's.", "hse06_gap_eV": 3.11, "r2scan_rvv10_gap_without_spin_orbit_coupling_eV": 2.58, "spin_orbit_coupling_included": true, "bare_ionisation_energy_eV": 6.21, "bare_electron_affinity_eV": 3.1}, "fit": "2 cells of Pb₂ZrTiO₆(110) on 2 of Cs₂O(10-14), with [1-10] along [20-2-1], in 66.6 Å² and 142 atoms; the film is strained by +0.3% and −0.2% in the plane and +0.3% along its normal", "values": {"valence_offset_eV": -0.28, "conduction_offset_eV": 0.57, "work_of_separation_J_per_m2": 1.93, "shortest_distance_across_A": 1.79, "interface_dipole_eV": 3.31, "alignment": "straddling (type I), with the lower conduction edge in Cs₂O and the higher valence edge in Cs₂O"}, "standard_errors": {}, "definitions": {"valence_offset_eV": "The film's valence edge less the substrate's.", "conduction_offset_eV": "The film's conduction edge less the substrate's.", "work_of_separation_J_per_m2": "The energy to part the interface into two relaxed slabs, with the film still strained.", "shortest_distance_across_A": "The shortest distance between an atom of the substrate and one of the film.", "interface_dipole_eV": "How far joining raises the film's levels against the substrate's, from where a common vacuum level puts them."}, "search": ["the learned potential PET-MAD, with D3's dispersion, relaxed 32 placings of 2 pairs of endings, and has a work of separation of 1.93 J/m² for this one", "Cs₂O ends, before relaxing and in one cell of its face, in Cs₂O, Cs₂O at 2.9 Å", "Pb₂ZrTiO₆ ends, before relaxing and in one cell of its face, in ZrTiO₄, Pb₂O₂ at 2.0 Å", "Pb₂ZrTiO₆'s indices are on its ordered cell's axes, and its (110) is the (100) face of its parent perovskite"], "other_endings": ["in the same DFT with Pb₂ZrTiO₆ ending in Pb₂O₂, ZrTiO₄ at 2.1 Å, which ranks 1.09 J/m² behind: valence offset −0.37 eV, conduction offset +0.47 eV, dipole +2.61 eV and work of separation 0.88 J/m², with a bare ionisation energy of 5.60 eV for Pb₂ZrTiO₆ and Pb–O nearest across (its joined cell's furthest atom, of O, moved 0.54 Å)"], "bonding": "shortest distance across 1.79 Å (Ti–O, the film's atom first); contacts within 1.17 times their covalent radii and 0.7 Å of both atoms' shortest: Ti–O 1.5 per nm² at 1.79 Å, Zr–O 1.5 per nm² at 1.97 Å, O–Cs 24.0 per nm² at 2.89–3.20 Å", "structure": {"cell_A": [[0.0, 8.018, 0.0], [-8.309, 0.0, 0.0], [0.0, 0.0, 51.84]], "symbols": "Cs O Cs Cs O Cs Cs O Cs Cs O Cs Cs O Cs Cs O Cs Cs O Cs Cs O Cs Cs O Cs Cs O Cs Cs O Cs Cs O Cs Cs O Cs Cs O Cs O Pb Pb O Zr Ti O O O O O Pb Pb O Zr Ti O O O O O Pb Pb O Zr Ti O O O O O Pb Pb O Zr Ti O O O O O Pb Pb O Zr Ti O O O O O Pb Pb O Zr Ti O O O O O Pb Pb O Zr Ti O O O O O Pb Pb O Zr Ti O O O O O Pb Pb O Zr Ti O O O O O Pb Pb O Zr Ti O O O O", "substrate_atoms": 42, "positions_from_the_learned_potential_A": [[-2.1, 0.74, 6.81], [-4.18, 2.34, 7.48], [-2.09, 4.39, 7.11], [-4.15, 3.23, 10.06], [-2.08, 5.19, 9.83], [-0.0, 7.13, 9.9], [-2.08, 5.49, 12.72], [-4.15, 7.42, 12.78], [-2.08, 1.34, 12.83], [-4.15, 7.64, 15.61], [-2.08, 1.56, 15.66], [-0.0, 3.49, 15.71], [-2.08, 1.78, 18.49], [-4.15, 3.71, 18.54], [-2.08, 5.65, 18.6], [-4.16, 4.18, 21.37], [-2.09, 6.13, 21.31], [-0.01, 7.94, 21.7], [-2.1, 6.04, 24.49], [-4.17, 0.09, 24.85], [-2.1, 2.11, 24.56], [-6.25, 0.74, 6.81], [-0.02, 2.34, 7.48], [-6.24, 4.39, 7.11], [-8.31, 3.23, 10.06], [-6.24, 5.19, 9.83], [-4.16, 7.13, 9.9], [-6.23, 5.49, 12.72], [-8.31, 7.42, 12.78], [-6.23, 1.34, 12.83], [-8.31, 7.64, 15.61], [-6.23, 1.56, 15.66], [-4.15, 3.49, 15.71], [-6.23, 1.78, 18.49], [-8.31, 3.71, 18.54], [-6.23, 5.65, 18.6], [-8.3, 4.19, 21.38], [-6.22, 6.15, 21.31], [-4.16, 7.91, 21.74], [-6.27, 6.05, 24.53], [-0.06, 0.08, 24.69], [-6.25, 2.09, 24.62], [-8.22, 7.63, 45.03], [-6.11, 6.48, 44.93], [-5.79, 2.15, 45.0], [-4.52, 0.22, 44.9], [-8.31, 0.13, 43.04], [-4.06, 0.11, 43.08], [-6.34, 7.65, 42.98], [-2.24, 0.37, 43.14], [-4.04, 6.16, 43.12], [-4.72, 2.0, 42.94], [-4.38, 0.02, 41.07], [-5.97, 2.16, 40.91], [-6.02, 6.26, 41.0], [-0.17, 8.0, 40.95], [-4.06, 0.07, 39.0], [-8.21, 0.1, 38.99], [-2.12, 7.98, 39.0], [-6.4, 0.02, 39.0], [-4.36, 2.11, 38.99], [-4.36, 5.99, 39.0], [-0.2, 0.01, 37.04], [-5.92, 6.19, 36.93], [-5.92, 2.18, 37.03], [-4.35, 0.01, 36.92], [-8.22, 0.07, 34.97], [-4.06, 0.1, 34.96], [-6.28, 7.98, 34.97], [-2.25, 0.02, 34.97], [-4.36, 6.11, 34.96], [-4.36, 1.99, 34.97], [-4.35, 0.01, 33.01], [-5.92, 2.18, 32.9], [-5.92, 6.19, 33.0], [-0.2, 0.01, 32.89], [-4.15, 0.07, 30.9], [-8.19, 0.08, 30.92], [-2.14, 0.05, 30.79], [-6.39, 0.03, 30.93], [-4.33, 2.1, 30.99], [-4.26, 6.0, 31.01], [-0.17, 0.08, 28.94], [-6.05, 6.31, 28.54], [-5.99, 1.87, 28.64], [-4.38, 0.07, 28.83], [-0.07, 0.09, 26.65], [-4.07, 0.07, 26.63], [-6.3, 0.07, 26.94], [-2.22, 0.07, 26.87], [-4.31, 6.11, 26.82], [-4.32, 2.06, 26.79], [-4.07, 3.63, 45.03], [-1.96, 2.47, 44.93], [-1.64, 6.16, 45.0], [-0.37, 4.23, 44.9], [-4.15, 4.14, 43.04], [-8.22, 4.12, 43.08], [-2.18, 3.64, 42.98], [-6.39, 4.38, 43.14], [-8.19, 2.15, 43.12], [-0.56, 6.01, 42.94], [-0.22, 4.03, 41.07], [-1.81, 6.16, 40.91], [-1.87, 2.25, 41.0], [-4.32, 3.99, 40.95], [-8.22, 4.08, 39.0], [-4.06, 4.11, 38.99], [-6.28, 3.97, 39.0], [-2.25, 4.03, 39.0], [-0.21, 6.11, 38.99], [-0.21, 1.99, 39.0], [-4.35, 4.02, 37.04], [-1.77, 2.18, 36.93], [-1.77, 6.19, 37.03], [-0.2, 4.02, 36.92], [-4.06, 4.08, 34.97], [-8.21, 4.11, 34.96], [-2.12, 3.97, 34.97], [-6.4, 4.03, 34.97], [-0.21, 2.11, 34.96], [-0.21, 5.99, 34.97], [-0.2, 4.02, 33.01], [-1.77, 6.19, 32.9], [-1.77, 2.18, 33.0], [-4.35, 4.02, 32.89], [-8.17, 4.09, 30.97], [-4.05, 4.1, 30.98], [-6.25, 4.04, 31.01], [-2.22, 4.0, 30.98], [-0.23, 6.14, 30.92], [-0.2, 1.99, 30.94], [-4.21, 4.04, 29.02], [-1.85, 1.94, 29.14], [-1.83, 6.32, 28.98], [-0.17, 4.02, 28.9], [-4.02, 4.08, 27.13], [-8.27, 4.08, 27.13], [-2.08, 4.08, 26.68], [-6.38, 4.09, 26.83], [-0.08, 2.22, 26.68], [-0.09, 5.97, 26.81]], "relaxed_positions_A": [[-2.1, 0.74, 6.81], [-4.18, 2.34, 7.48], [-2.09, 4.39, 7.11], [-4.15, 3.23, 10.06], [-2.08, 5.19, 9.83], [-0.0, 7.13, 9.9], [-2.08, 5.49, 12.72], [-4.15, 7.42, 12.78], [-2.08, 1.34, 12.83], [-4.15, 7.64, 15.61], [-2.08, 1.56, 15.66], [0.0, 3.49, 15.71], [-2.08, 1.78, 18.49], [-4.15, 3.71, 18.54], [-2.08, 5.65, 18.6], [-4.16, 4.06, 21.36], [-2.1, 6.02, 21.35], [-0.01, 7.84, 21.69], [-2.1, 6.05, 24.49], [-4.18, 0.09, 24.84], [-2.11, 2.1, 24.55], [-6.25, 0.74, 6.81], [-0.02, 2.34, 7.48], [-6.24, 4.39, 7.11], [-8.31, 3.23, 10.06], [-6.24, 5.19, 9.83], [-4.16, 7.13, 9.9], [-6.23, 5.49, 12.72], [-8.31, 7.42, 12.78], [-6.23, 1.34, 12.83], [-8.31, 7.64, 15.61], [-6.23, 1.56, 15.66], [-4.15, 3.49, 15.71], [-6.23, 1.78, 18.49], [-8.31, 3.71, 18.54], [-6.23, 5.65, 18.6], [-8.31, 4.08, 21.38], [-6.22, 6.02, 21.37], [-4.17, 7.82, 21.74], [-6.27, 6.05, 24.53], [-0.06, 0.09, 24.68], [-6.25, 2.1, 24.6], [-8.22, 7.63, 45.02], [-6.11, 6.48, 44.92], [-5.79, 2.15, 44.99], [-4.52, 0.22, 44.89], [-8.3, 0.13, 43.03], [-4.06, 0.11, 43.06], [-6.33, 7.65, 42.96], [-2.24, 0.37, 43.12], [-4.03, 6.16, 43.11], [-4.71, 2.0, 42.92], [-4.37, 0.02, 41.06], [-5.96, 2.16, 40.9], [-6.02, 6.26, 40.98], [-0.17, 8.0, 40.93], [-4.06, 0.07, 38.98], [-8.21, 0.1, 38.98], [-2.12, 7.98, 38.98], [-6.4, 0.02, 38.98], [-4.36, 2.11, 38.98], [-4.36, 5.99, 38.98], [-0.2, 0.01, 37.02], [-5.92, 6.19, 36.91], [-5.92, 2.18, 37.02], [-4.35, 0.01, 36.91], [-8.21, 0.07, 34.95], [-4.05, 0.1, 34.95], [-6.27, 7.98, 34.95], [-2.25, 0.02, 34.95], [-4.36, 6.11, 34.95], [-4.36, 1.98, 34.95], [-4.35, 0.01, 32.99], [-5.92, 2.18, 32.88], [-5.92, 6.19, 32.98], [-0.19, 0.01, 32.88], [-4.14, 0.06, 30.89], [-8.2, 0.08, 30.9], [-2.13, 0.06, 30.76], [-6.39, 0.04, 30.91], [-4.32, 2.1, 30.96], [-4.25, 6.0, 30.99], [-0.15, 0.08, 28.93], [-6.06, 6.33, 28.54], [-5.97, 1.9, 28.67], [-4.38, 0.08, 28.82], [-0.06, 0.11, 26.64], [-4.08, 0.08, 26.63], [-6.29, 0.08, 26.92], [-2.22, 0.08, 26.88], [-4.31, 6.12, 26.81], [-4.31, 2.07, 26.77], [-4.07, 3.63, 45.02], [-1.95, 2.47, 44.92], [-1.63, 6.16, 44.99], [-0.36, 4.23, 44.89], [-4.15, 4.14, 43.03], [-8.22, 4.12, 43.06], [-2.18, 3.64, 42.96], [-6.39, 4.38, 43.12], [-8.19, 2.15, 43.11], [-0.56, 6.01, 42.92], [-0.22, 4.03, 41.06], [-1.81, 6.16, 40.9], [-1.87, 2.25, 40.98], [-4.32, 3.99, 40.93], [-8.21, 4.08, 38.98], [-4.05, 4.11, 38.98], [-6.27, 3.97, 38.98], [-2.25, 4.03, 38.98], [-0.2, 6.11, 38.98], [-0.2, 1.98, 38.98], [-4.35, 4.02, 37.02], [-1.77, 2.18, 36.91], [-1.76, 6.19, 37.02], [-0.19, 4.02, 36.91], [-4.06, 4.08, 34.95], [-8.21, 4.11, 34.95], [-2.12, 3.97, 34.95], [-6.4, 4.03, 34.95], [-0.2, 2.11, 34.95], [-0.2, 5.99, 34.95], [-0.2, 4.02, 32.99], [-1.77, 6.19, 32.88], [-1.76, 2.18, 32.98], [-4.35, 4.02, 32.88], [-8.17, 4.1, 30.96], [-4.05, 4.1, 30.96], [-6.24, 4.04, 30.98], [-2.22, 3.99, 30.97], [-0.23, 6.14, 30.9], [-0.19, 1.99, 30.92], [-4.21, 4.02, 29.01], [-1.86, 1.96, 29.12], [-1.83, 6.33, 28.93], [-0.17, 4.02, 28.88], [-4.03, 4.09, 27.11], [-8.27, 4.08, 27.11], [-2.09, 4.08, 26.66], [-6.38, 4.09, 26.82], [-0.08, 2.22, 26.67], [-0.09, 5.98, 26.81]], "largest_force_eV_per_A": 0.038}, "notes_on_the_results": {"warnings": ["The comparison with measurements had no search of the whole zone, and took every spin–orbit shift from r²SCAN, so it doesn't test how the edges of Pb₂ZrTiO₆ are found here."]}, "run_times": ["structure search with the learned potential PET-MAD and D3 (142 atoms): 491 s on 16 vCPUs (AMD EPYC).", "r²SCAN+rVV10 potentials and edges of a bulk crystal in our DFT code, 2 runs (3 to 10 atoms): 3 to 7 s each on 16 vCPUs (AMD EPYC).", "HSE06 band edges of a bulk crystal in our DFT code, 2 runs (3 to 10 atoms): 13 to 39 s each on 16 vCPUs (Intel Xeon).", "r²SCAN+rVV10 relaxation of a slab in our DFT code, 5 runs (42 to 142 atoms): 56 to 292 s each on 16 vCPUs (Intel Xeon).", "r²SCAN+rVV10 single point of a slab in our DFT code, 5 runs (42 to 142 atoms): 51 to 338 s each on 16 vCPUs (Intel Xeon).", "HSE06 band edges of Cs₂O, at listed points and over the zone, in our DFT code (3 atoms): 12 s on 16 vCPUs (AMD EPYC).", "HSE06 band edges of Pb₂ZrTiO₆, at listed points and over the zone, in our DFT code (10 atoms): 21 s on 16 vCPUs (AMD EPYC).", "HSE06 band edges of Pb₂ZrTiO₆ over the zone, without and with spin–orbit coupling, each started from r²SCAN, in our DFT code (10 atoms): 351 s on 16 vCPUs (Intel Xeon)."]}